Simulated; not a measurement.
{"formula": "Fr5CuSb2", "space_group": "R-3m", "property": "orbital make-up of the electronic states", "method": {"name": "r²SCAN+rVV10, with Löwdin's projections of the states", "program": "our DFT code", "known_error": "In our tests on 61 crystals, our DFT code and VASP agreed within 0.05 eV on a centre and 1 point on a share nine times in ten, but another choice of orbitals often changes a share by 10 to 60% of itself, and typically moves a centre by 0.1 eV, or by 0.3 for an early metal's d and 0.7 for a metal's p."}, "notes": ["Our DFT code projects the states on free atoms' orbitals, made orthogonal by Löwdin's method, and our own script averages over energy, so counts and shares are approximate.", "A shell's centre is the mean energy of the middle 80% of its filled states, over all its element's atoms, and its marks are the means around their 10% and 90% points. Its count includes its share of the bonds, so a formally empty shell has one too.", "Energies are from the valence-band top, and states are counted down to −12 eV, or −17 for Sb 5s and Sb 5p. A shell may have gaps between its marks, so its centre is a mean and needn't be a level. Weight in a distant band can pull a mark far out, and the centre too.", "The shares of the highest filled and the lowest empty state are means over any states that are degenerate with them. Those within 0.3 eV can differ, since a flatter band nearby can outweigh that state.", "These states are calculated without spin–orbit coupling, which would split Sb 5p.", "The remaining notes are on the crystal's structure and ground state.", "Nearly all the compounds of Fr from which the hull is built are copies of like elements' compounds, so a missing competing phase is likelier than usual.", "Without spin–orbit coupling, a narrow gap in r²SCAN+rVV10 of a compound of Sb, Te, Hg or Tl can be too wide as well as too narrow."], "caution": "Some of these results are doubtful; see the notes after them.", "structure": {"cell": {"a": 6.521, "c": 29.644}, "sites": [["Fr", "3a", 0, 0, 0], ["Fr", "6c", 0, 0, 0.1409], ["Fr", "6c", 0, 0, 0.2835], ["Cu", "3b", 0, 0, 0.5], ["Sb", "6c", 0, 0, 0.416]], "relaxed_in": "r²SCAN+rVV10", "starting_structure": "a guess, made by putting other elements into another crystal's structure, with its cell estimated from like compounds, by learned potentials and a fit to DFT's volumes"}, "values": {"filled_shells": {"Cu 3d": {"electrons_per_atom": 9.8, "centre_eV": -1.93, "lower_mark_eV": -2.4, "upper_mark_eV": -1.4}, "Sb 5s": {"electrons_per_atom": 1.8, "centre_eV": -7.88, "lower_mark_eV": -9.2, "upper_mark_eV": -6.8}, "Sb 5p": {"electrons_per_atom": 4.7, "centre_eV": -0.95, "lower_mark_eV": -2.5, "upper_mark_eV": -0.3}}, "shares_within_0.3_eV_of_the_valence_band_top_percent": {"Sb 5p": 73, "Cu 3d": 13, "the rest": 14}, "shares_within_0.3_eV_of_the_conduction_band_bottom_percent": {"Sb 5s": 21, "Sb 5p": 7, "Cu 3d": 4, "the rest": 68}, "shares_of_the_highest_filled_state_percent": {"Sb 5p": 80, "Cu 3d": 12, "the rest": 8}, "shares_of_the_lowest_empty_state_percent": {"Sb 5s": 23, "Cu 3d": 5, "the rest": 72}}, "ground_state": {"method": "r²SCAN+rVV10", "program": "our DFT code", "energy_above_hull_meV_per_atom": 0, "magnetic_order": "none"}, "notes_on_the_results": {"notes": ["The rest of the states lies in shells that aren't named, such as most elements' outer s, or in no orbital, as between the atoms. At the conduction-band bottom it is so large that the named shells are a poor description. Most metals' empty p shells aren't projected on, so their neighbours' counts and shares take in part of that weight."]}, "run_times": {"this_property": ["Our DFT code, r²SCAN+rVV10 single point with density of states (8 atoms, 6×6×6 k-mesh, 10×10×10 k-mesh for the density of states): 78 s on 16 vCPUs (Intel Xeon)."]}}